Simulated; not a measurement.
{"series": "H as an interstitial, at charge -1, at the grain boundaries of HfO2 (monoclinic)", "what_changes": "the boundary", "about": "These values are gathered from the members' own records, and the series may have further members that aren't given here. A pair of members is compared in the methods that have both. The methods disagree on it if two put it in opposite orders, each by more than any stated margin, and it's otherwise too close to tell if one is within that margin. Signs are counted likewise. A percentage is null where the mean size is within the margin. Agreement between methods doesn't show that they're right.", "quantities": [{"quantity": "segregation energy, in eV: the guest's lowest form at the boundary less its lowest in the bulk, so negative where it's bound", "methods_and_checks": ["r²SCAN relaxations, from a learned potential's search, with the other methods as single points on those structures, scaled to their own lattices. They're at 0 K, with one guest in a small periodic cell. DD-PBE0 is the dielectric-dependent hybrid, with 22.0% of exact exchange, from r²SCAN's ε∞ of the crystal. A guest is kept to its named sort of site, in the bulk too, though it may prefer another. In our tests on 5 cases in oxides, twice the area moved the lowest segregation energy by 0.07 eV on average (12% of the mean size, and at most 0.29 eV). Harder searches on other potentials found a form over 0.05 eV lower, in the bulk or at the boundary, in none of 12 random cases. Our segregation energies in oxides have no lab check, as we found no usable measurement."], "members": [{"member": "(110) twin boundary", "r²SCAN": -0.37, "HSE06": -0.34, "DD-PBE0": -0.33, "PBEsol": -0.43}, {"member": "(101) twin boundary", "r²SCAN": -0.41, "HSE06": -0.43, "DD-PBE0": -0.43, "PBEsol": -0.39}, {"member": "(011) twin boundary", "note": "The cell's two grains differ in potential. The zero is in the one at smaller z, and against the other every segregation energy would change by about +0.5 eV.", "r²SCAN": -0.8, "HSE06": -0.8, "DD-PBE0": -0.79, "PBEsol": -0.82}, {"member": "(-111) twin boundary", "note": "The cell's two grains differ in potential. The zero is in the one at smaller z, and against the other every segregation energy would change by about -0.1 eV.", "r²SCAN": -1.69, "HSE06": -1.73, "DD-PBE0": -1.72, "PBEsol": -1.54}], "agreement": {"margin": 0.05, "all methods": {"on_each_member's_sign": {"agree": 4, "disagree": 0}, "on_each_pair's_order": {"agree": 5, "disagree": 0, "too_close_to_tell": 1}}, "HSE06 against r²SCAN": {"on_each_member's_sign": {"agree": 4, "disagree": 0}, "on_each_pair's_order": {"agree": 5, "disagree": 0, "too_close_to_tell": 1}, "mean_difference": -0.0075, "mean_absolute_difference_as_percent_of_the_mean_size": 2.8, "mean_absolute_difference_in_changes_between_members_as_percent_of_their_mean_size": 5.3}, "DD-PBE0 against r²SCAN": {"on_each_member's_sign": {"agree": 4, "disagree": 0}, "on_each_pair's_order": {"agree": 5, "disagree": 0, "too_close_to_tell": 1}, "mean_difference": 0.0, "mean_absolute_difference_as_percent_of_the_mean_size": 3.1, "mean_absolute_difference_in_changes_between_members_as_percent_of_their_mean_size": 5.5}, "PBEsol against r²SCAN": {"on_each_member's_sign": {"agree": 4, "disagree": 0}, "on_each_pair's_order": {"agree": 5, "disagree": 0, "too_close_to_tell": 1}, "mean_difference": 0.0225, "mean_absolute_difference_as_percent_of_the_mean_size": 7.6, "mean_absolute_difference_in_changes_between_members_as_percent_of_their_mean_size": 15.4}}}]}